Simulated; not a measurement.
{"series": "Paramagnetic Re on a cation's site, where that cation's formal charge and the defect's charge add to +6, with S = 1/2", "what_changes": "the host or the site, and with them perhaps the atom that holds the spin", "about": "These values are gathered from the members' own records, and the series may have further members that aren't given here. A pair of members is compared in the methods that have both. The methods disagree on it if two put it in opposite orders, each by more than any stated margin, and it's otherwise too close to tell if one is within that margin. Signs are counted likewise. A percentage is null where the mean size is within the margin. Agreement between methods doesn't show that they're right.", "quantities": [{"quantity": "the net spin in the space that is nearer to the guest than to any other atom, in electrons", "methods_and_checks": ["These are calculated by DFT in VASP, in HSE06, a dielectric-dependent PBE0, r²SCAN and PBEsol, all at HSE06's static structure, with no spin–orbit coupling. Even in the hybrids, a small isotropic part can be off by tens of per cent or more for that reason, as each record's tests on radicals show. Each cell has one k-point. For the same spin density a coupling goes as 1/S. Against measured couplings, HSE06's median error in size was 7% for nuclei other than transition-metal guests' own, which passed our check, and 39% for those, which missed it: d³ and d⁵ ions were too small, and the d⁷ and d⁸ ions of Co, Ni and Cu too large."], "members": [{"member": "Re_Al(+3) in wurtzite AlN", "HSE06": 0.669, "DD-PBE0": 0.667, "r²SCAN": 0.65, "PBEsol": 0.599}, {"member": "Re_Ga(+3) in crystalline InGaZnO₄, with Ga and Zn ordered in rows", "HSE06": 0.681, "DD-PBE0": 0.68, "r²SCAN": 0.663, "PBEsol": 0.606}, {"member": "Re_Ga(+3) in wurtzite GaN", "HSE06": 0.65, "DD-PBE0": 0.635, "r²SCAN": 0.628, "PBEsol": 0.575}, {"member": "Re_Ga(+3) in β-Ga₂O₃", "note": "on site 2 of Ga's 2 kinds (6 O at a mean 2.00 Å in the crystal)", "HSE06": 0.746, "DD-PBE0": 0.748, "r²SCAN": 0.726, "PBEsol": 0.669}, {"member": "Re_Hf(+2) in monoclinic HfO₂", "HSE06": 0.761, "DD-PBE0": 0.752, "r²SCAN": 0.736, "PBEsol": 0.676}, {"member": "Re_Si(+2) in α-quartz SiO₂", "HSE06": 0.655, "DD-PBE0": 0.677, "r²SCAN": 0.637, "PBEsol": 0.612}, {"member": "Re_Si(+2) in β-Si₃N₄", "HSE06": 0.662, "DD-PBE0": 0.662, "r²SCAN": 0.643, "PBEsol": 0.589}, {"member": "Re_Sn(+2) in rutile SnO₂", "HSE06": 0.768, "DD-PBE0": 0.765, "r²SCAN": 0.74, "PBEsol": 0.662}, {"member": "Re_Ti(+2) in rutile TiO₂", "HSE06": 0.744, "r²SCAN": 0.707, "PBEsol": 0.624}, {"member": "Re_Ti(+2) in tetragonal SrTiO₃", "note": "its own record has a further note", "HSE06": 0.655, "DD-PBE0": 0.628, "r²SCAN": 0.597, "PBEsol": 0.487}], "agreement": {"margin": 0.02, "all methods": {"on_each_member's_sign": {"agree": 10, "disagree": 0}, "on_each_pair's_order": {"agree": 25, "disagree": 0, "too_close_to_tell": 20}}, "r²SCAN against HSE06": {"on_each_member's_sign": {"agree": 10, "disagree": 0}, "on_each_pair's_order": {"agree": 28, "disagree": 0, "too_close_to_tell": 17}, "mean_difference": -0.0264, "mean_absolute_difference_as_percent_of_the_mean_size": 3.8, "mean_absolute_difference_in_changes_between_members_as_percent_of_their_mean_size": 22.2}, "PBEsol against HSE06": {"on_each_member's_sign": {"agree": 10, "disagree": 0}, "on_each_pair's_order": {"agree": 25, "disagree": 0, "too_close_to_tell": 20}, "mean_difference": -0.0892, "mean_absolute_difference_as_percent_of_the_mean_size": 12.8, "mean_absolute_difference_in_changes_between_members_as_percent_of_their_mean_size": 66.4}, "DD-PBE0 against HSE06": {"on_each_member's_sign": {"agree": 9, "disagree": 0}, "on_each_pair's_order": {"agree": 20, "disagree": 0, "too_close_to_tell": 16}, "mean_difference": -0.00367, "mean_absolute_difference_as_percent_of_the_mean_size": 1.3, "mean_absolute_difference_in_changes_between_members_as_percent_of_their_mean_size": 26.9}}}]}